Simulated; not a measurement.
{"material": "Pm-3n V₃Ge(100) on F-43m AlSb(110)", "family": "metals on semiconductors and insulators", "design": {"substrate": "AlSb", "film": "V3Ge", "fit": 1}, "method": "One abrupt interface between two stoichiometric slabs in vacuum, at 0 K, with the film strained to the substrate. Indices are on the axes of each space group's standard setting. Each crystal was relaxed beforehand in r²SCAN+rVV10 in VASP. The learned potential PET-MAD ranked its faces and endings, and with D3 chose the arrangement, and but for magnetic metals and some other magnets set the film's thinning and inner displacements and each slab's far face, which DFT holds as they are. r²SCAN+rVV10 in our DFT code (PAW, 480 eV, dipole correction) relaxed up to 6 Å on each side of the interface, and the same atoms of each slab alone, for up to three pairs of endings. The values are those of the pair with the highest work of separation less the cost of its two cuts, which is the potential's less what the bare slabs gain in DFT. Band edges are those of the unstrained bulk crystals in HSE06, plus any spin–orbit shift from r²SCAN in VASP, lined up by the atoms' potentials in each slab's middle, and followed to the interface along any field there.", "check_against_measurements": {"summary": "The barriers were compared with published measurements on 249 pairs, whatever face was measured and with a pair's two barriers related by its measured gap, and were 0.45 eV off for electrons and 0.53 for holes (root mean square), with the largest misses on wide gaps. Their differences between two substrates under one metal beat predicting none, though for electrons only narrowly without the gaps of over 5 eV, but those between two metals on one substrate didn't: they were 0.44 eV off against 0.38, though 70% of those measured at 0.2 eV or more had the right sign. The works were compared with those of 62 pairs, mostly from liquid drops on ceramics or glass and then raised by 28% (the median by which the solid metals' calculated surface energies exceed their liquids' measured surface tensions), and were 0.76 J/m² too high on average, most of all on nitrides, SiC and diamond, and their differences were worse than predicting none (1.04 against 0.54 J/m²). The dipole is unchecked. Where two metals' barriers were calculated to differ by 0.65 eV or more, the measured difference was typically a third of that, so a ranking of metals is the calculation's, and may not hold in real contacts. The 25 electron barriers that were calculated at 0.6 eV or less, with 1.5 eV or more for holes, were 0.5 eV too low on average. About a fifth of the library was added after this comparison: most of its magnets, ordered alloys and semimetals, every crystal of over 24 atoms, and those with Pr, Nd or a noble gas. Eleven electron barriers with those metals, seven of them Cr's, were then 0.77 eV off, or 0.43 without Cr on BN, which was 2.2 eV too low. Three more were stopped unfinished.", "properties": {"electron barrier": {"bar": "missed, with an error in a change of substrate of 0.63 eV, against a bar of 0.40 and 1.31 for predicting no change", "least_change_taken_as_resolved": "0.65 eV"}, "hole barrier": {"bar": "missed, with an error in a change of substrate of 0.80 eV, against a bar of 0.40 and 1.71 for predicting no change", "least_change_taken_as_resolved": "0.8 eV"}}, "failed": {"a barrier's change between two metals on one substrate": "an error of 0.44 eV, against a bar of 0.40 and 0.38 for predicting no change", "work of separation": "an error in a change of 1.04 J/m², against a bar of 0.45 and 0.54 for predicting no change"}}, "known_limit": "Against measurements of liquid metals on crystals with a gap, this method's works of separation did worse than predicting no change. They are those of ideal, clean faces, and can be many times the measured ones, above all on diamond, SiC and nitrides. Our DFT code often warns that a k-mesh, which is shifted off Γ, lacks the crystal's symmetry. For 107 bulk crystals with that warning, the HSE06 gaps were within 0.1 eV of VASP's. Its effect on the slabs is untested.", "warnings": ["V₃Ge is taken to have no magnetic order, and so has no spin here, whether or not r²SCAN would give it a moment.", "Nothing tests how far the two crystals would react in time, or whether this interface could be grown. Other faces, endings or oxygen contents can give very different values."], "caution": "Some of these results are doubtful; see the notes after them.", "substrate": {"formula": "AlSb", "space_group": "F-43m", "lattice_lengths_A": [6.165, 6.165, 6.165], "face": "(110)", "cells_in_the_ending": 1, "outer_planes_before_relaxing": "AlSb, AlSb at 2.2 Å", "on_the_relaxed_bare_face": "each element's outermost atom lies at a depth of 0.0 Å for Sb and 0.8 Å for Al", "hse06_gap_eV": 1.55, "r2scan_rvv10_gap_without_spin_orbit_coupling_eV": 1.45, "spin_orbit_coupling_included": true, "bare_ionisation_energy_eV": 5.07, "bare_electron_affinity_eV": 3.51}, "film": {"formula": "V3Ge", "space_group": "Pm-3n", "lattice_lengths_A": [4.73, 4.73, 4.73], "face": "(100)", "cells_in_the_ending": 1, "outer_planes_before_relaxing": "V, V₂Ge at 1.2 Å, V at 2.4 Å", "on_the_relaxed_bare_face": "each element's outermost atom lies at a depth of 0.0 Å for V and 1.0 Å for Ge", "note": "The lattice lengths are the unstrained crystal's, and the bare levels the strained film's.", "bare_work_function_eV": 3.73}, "fit": "6 cells of V₃Ge(100) on 5 of AlSb(110), with [012] along [1-11], in 134.4 Å² and 230 atoms; the film is strained by +3.0% and −2.8% in the plane and +0.2% along its normal", "values": {"electron_barrier_eV": 0.94, "hole_barrier_eV": 0.61, "work_of_separation_J_per_m2": 2.15, "shortest_distance_across_A": 2.54, "interface_dipole_eV": -0.72}, "standard_errors": {}, "definitions": {"electron_barrier_eV": "The substrate's conduction edge less the Fermi level.", "hole_barrier_eV": "The Fermi level less the substrate's valence edge.", "work_of_separation_J_per_m2": "The energy to part the interface into two relaxed slabs, with the film still strained.", "shortest_distance_across_A": "The shortest distance between an atom of the substrate and one of the film.", "interface_dipole_eV": "How far joining raises the film's levels against the substrate's, from where a common vacuum level puts them."}, "search": ["the learned potential PET-MAD, with D3's dispersion, relaxed 32 placings of 2 pairs of endings, and has a work of separation of 2.30 J/m² for this one", "AlSb ends, before relaxing and in one cell of its face, in AlSb, AlSb at 2.2 Å", "V₃Ge ends, before relaxing and in one cell of its face, in V, V₂Ge at 1.2 Å, V at 2.4 Å"], "other_endings": ["in the same DFT with V₃Ge ending in V₂Ge, V at 1.2 Å, V₂Ge at 2.4 Å, which ranks 0.44 J/m² behind: electron barrier 0.93 eV, hole barrier 0.62 eV, dipole −0.23 eV and work of separation 1.72 J/m², with a bare work function of 4.22 eV for V₃Ge and V–Al nearest across (its joined cell's furthest atom, of Al, moved 2.02 Å; less sure, for a rearranged joined cell)"], "bonding": "shortest distance across 2.54 Å (V–Al, the film's atom first); contacts within 1.17 times their covalent radii and 0.7 Å of both atoms' shortest: V–Al 15.6 per nm² at 2.54–3.08 Å, V–Sb 16.4 per nm² at 2.59–3.19 Å, Ge–Al 1.5 per nm² at 2.61–2.74 Å, Ge–Sb 1.5 per nm² at 2.81–2.95 Å", "structure": {"cell_A": [[-8.719, 6.165, 0.0], [-4.359, -12.33, 0.0], [0.0, 0.0, 48.0]], "symbols": "Al Sb Al Sb Al Sb Al Sb Al Sb Al Sb Al Sb Al Sb Al Sb Al Sb Al Sb Al Sb Al Sb Al Sb Al Sb Al Sb Al Sb Al Sb Al Sb Al Sb Al Sb Al Sb Al Sb Al Sb Al Sb Al Sb Al Sb Al Sb Al Sb Al Sb Al Sb Al Sb Al Sb Al Sb Al Sb Al Sb Al Sb Al Sb Al Sb Al Sb Al Sb Al Sb Al Sb Al Sb Al Sb Al Sb Al Sb Al Sb Al Sb Al Sb Al Sb Al Sb Al Sb Al Sb Al Sb V V Ge V V V Ge V V V Ge V V V Ge V V V Ge V V V Ge V V V Ge V V V Ge V V V Ge V V V Ge V V V Ge V V V Ge V V V Ge V V V Ge V V V Ge V V V Ge V V V Ge V V V Ge V V V Ge V V V Ge V V V Ge V V V Ge V V V Ge V V V Ge V V V Ge V V V Ge V V V Ge V V V Ge V V V Ge V V V Ge V", "substrate_atoms": 110, "positions_from_the_learned_potential_A": [[-8.73, -5.68, 8.0], [-6.54, -4.43, 7.19], [-6.54, -3.11, 9.52], [-8.72, -1.56, 9.66], [-8.72, -6.14, 11.82], [-6.54, -4.59, 11.77], [-6.54, -3.08, 13.98], [-8.72, -1.54, 13.98], [-8.72, -6.17, 16.15], [-6.54, -4.62, 16.15], [-6.54, -3.08, 18.33], [-8.72, -1.54, 18.33], [-8.72, -6.17, 20.51], [-6.54, -4.62, 20.51], [-6.54, -3.08, 22.69], [-8.72, -1.54, 22.69], [-8.73, -6.19, 24.88], [-6.57, -4.71, 24.82], [-6.75, -2.74, 26.54], [-8.82, -1.1, 27.22], [-7.13, -7.62, 29.32], [-6.84, -3.19, 29.12], [-8.73, 0.49, 8.0], [-6.54, 1.73, 7.19], [-6.54, 3.06, 9.52], [-8.72, 4.61, 9.66], [-8.72, 0.02, 11.82], [-6.54, 1.57, 11.77], [-6.54, 3.08, 13.98], [-8.72, 4.62, 13.98], [-8.72, 0.0, 16.15], [-6.54, 1.54, 16.15], [-6.54, 3.08, 18.33], [-8.72, 4.62, 18.33], [-8.72, -0.0, 20.51], [-6.54, 1.54, 20.51], [-6.54, 3.08, 22.69], [-8.72, 4.62, 22.69], [-8.8, 0.08, 24.82], [-6.52, 1.45, 24.75], [-6.35, 3.07, 26.78], [-8.52, 4.55, 26.87], [-8.83, 1.28, 28.93], [-6.03, 1.68, 29.01], [-4.37, -5.68, 8.0], [-2.18, -4.43, 7.19], [-2.18, -3.11, 9.52], [-4.36, -1.56, 9.66], [-4.36, -6.14, 11.82], [-2.18, -4.59, 11.77], [-2.18, -3.08, 13.98], [-4.36, -1.54, 13.98], [-4.36, -6.17, 16.15], [-2.18, -4.62, 16.15], [-2.18, -3.08, 18.33], [-4.36, -1.54, 18.33], [-4.36, -6.17, 20.51], [-2.18, -4.62, 20.51], [-2.18, -3.08, 22.69], [-4.36, -1.54, 22.69], [-4.34, -6.21, 24.91], [-2.22, -4.57, 24.94], [-2.08, -3.02, 27.19], [-4.37, -1.65, 26.72], [-4.5, -7.08, 29.12], [-2.9, -4.94, 29.01], [-4.37, 0.49, 8.0], [-6.54, -10.6, 7.19], [-6.54, -9.27, 9.52], [-8.72, -7.72, 9.66], [-4.36, 0.02, 11.82], [-6.54, -10.76, 11.77], [-6.54, -9.25, 13.98], [-8.72, -7.71, 13.98], [-4.36, 0.0, 16.15], [-6.54, -10.79, 16.15], [-6.54, -9.25, 18.33], [-8.72, -7.71, 18.33], [-4.36, -0.0, 20.51], [-6.54, -10.79, 20.51], [-6.54, -9.25, 22.69], [-8.72, -7.71, 22.69], [-4.3, 0.04, 24.76], [-6.55, -10.75, 24.95], [-6.79, -9.68, 27.45], [-8.69, -7.59, 27.15], [-5.02, -0.9, 29.21], [-2.3, -0.37, 29.0], [-4.37, -11.84, 8.0], [-10.9, -4.43, 7.19], [-10.9, -3.11, 9.52], [-4.36, -7.72, 9.66], [-4.36, -12.31, 11.82], [-10.9, -4.59, 11.77], [-10.9, -3.08, 13.98], [-4.36, -7.71, 13.98], [-4.36, -12.33, 16.15], [-10.9, -4.62, 16.15], [-10.9, -3.08, 18.33], [-4.36, -7.71, 18.33], [-8.72, 6.17, 20.51], [-10.9, -4.62, 20.51], [-10.9, -3.08, 22.69], [-4.36, -7.71, 22.69], [-4.34, -12.24, 24.82], [-10.83, -4.59, 24.88], [-10.78, -2.98, 27.03], [-4.5, -8.17, 26.8], [-8.22, 5.79, 29.2], [-10.47, -4.82, 28.97], [-5.43, 2.91, 40.71], [-7.79, 1.79, 40.71], [-7.7, 4.41, 40.81], [-9.88, -6.9, 39.77], [-7.12, 3.37, 38.47], [-8.28, 5.43, 38.46], [-8.79, -8.96, 38.41], [-9.88, -6.9, 37.28], [-5.52, 2.89, 36.11], [-7.69, 1.8, 36.12], [-7.7, 4.4, 36.11], [-9.88, -6.9, 34.96], [-7.16, 3.39, 33.72], [-8.25, 5.4, 33.69], [-8.82, -8.98, 33.83], [-9.9, -6.91, 32.46], [-5.53, 2.89, 31.48], [-7.73, 1.76, 31.31], [-7.69, 4.35, 31.3], [-9.73, -7.17, 30.12], [-7.61, -3.25, 40.71], [-9.97, -4.38, 40.71], [-9.88, -1.76, 40.81], [-7.7, -0.73, 39.77], [-9.3, -2.79, 38.47], [-10.46, -0.74, 38.46], [-6.61, -2.79, 38.41], [-7.7, -0.74, 37.28], [-7.7, -3.28, 36.11], [-9.87, -4.36, 36.12], [-9.88, -1.77, 36.11], [-7.71, -0.71, 34.95], [-9.31, -2.76, 33.75], [-10.43, -0.73, 33.73], [-6.61, -2.76, 33.8], [-7.73, -0.73, 32.44], [-7.72, -3.3, 31.56], [-9.84, -4.35, 31.52], [-9.85, -1.74, 31.32], [-7.6, -0.73, 30.09], [-9.79, 0.86, 40.71], [-3.43, -6.43, 40.71], [-3.34, -3.81, 40.81], [-1.16, -2.79, 39.77], [-2.76, -4.85, 38.47], [-3.92, -2.79, 38.46], [-8.79, 1.32, 38.41], [-1.16, -2.79, 37.28], [-9.88, 0.83, 36.11], [-3.34, -6.42, 36.12], [-3.34, -3.82, 36.11], [-1.16, -2.79, 34.93], [-2.76, -4.84, 33.74], [-3.91, -2.77, 33.8], [-8.8, 1.33, 33.72], [-1.16, -2.78, 32.36], [-9.9, 0.87, 31.35], [-3.33, -6.45, 31.45], [-3.39, -3.72, 31.46], [-1.25, -2.75, 30.0], [-3.25, -1.2, 40.71], [-5.61, -2.32, 40.71], [-5.52, 0.3, 40.81], [-3.34, 1.32, 39.77], [-4.94, -0.74, 38.47], [-6.1, 1.32, 38.46], [-2.25, -0.74, 38.41], [-3.34, 1.32, 37.28], [-3.34, -1.22, 36.11], [-5.51, -2.31, 36.12], [-5.52, 0.29, 36.11], [-3.33, 1.3, 34.95], [-4.93, -0.74, 33.81], [-6.13, 1.34, 33.81], [-2.23, -0.75, 33.75], [-3.31, 1.32, 32.47], [-3.36, -1.15, 31.41], [-5.55, -2.26, 31.44], [-5.51, 0.3, 31.58], [-3.41, 1.82, 30.1], [-11.97, -5.31, 40.71], [-1.25, -0.27, 40.71], [-5.52, -9.98, 40.81], [-3.34, -8.95, 39.77], [-4.94, -11.01, 38.47], [-6.1, -8.96, 38.46], [-10.97, -4.85, 38.41], [-3.34, -8.96, 37.28], [-12.06, -5.33, 36.11], [-1.16, -0.25, 36.12], [-5.52, -9.99, 36.11], [-3.34, -8.96, 34.96], [-4.94, -11.02, 33.78], [-6.09, -8.97, 33.79], [-10.97, -4.85, 33.8], [-3.31, -8.95, 32.47], [-12.0, -5.31, 31.43], [-1.1, -0.22, 31.43], [-5.5, -9.99, 31.42], [-3.27, -9.11, 30.3], [-5.43, -7.36, 40.71], [-7.79, -8.49, 40.71], [-7.7, -5.87, 40.81], [-5.52, -4.84, 39.77], [-7.12, -6.9, 38.47], [-8.28, -4.85, 38.46], [-4.43, -6.9, 38.41], [-5.52, -4.85, 37.28], [-5.52, -7.39, 36.11], [-7.69, -8.47, 36.12], [-7.7, -5.88, 36.11], [-5.52, -4.85, 34.96], [-7.13, -6.92, 33.79], [-8.27, -4.84, 33.79], [-4.43, -6.91, 33.78], [-5.53, -4.84, 32.53], [-5.5, -7.42, 31.45], [-7.73, -8.5, 31.6], [-7.73, -5.9, 31.44], [-5.48, -5.01, 30.34]], "relaxed_positions_A": [[-8.73, -5.68, 8.0], [-6.54, -4.43, 7.19], [-6.54, -3.11, 9.52], [-8.72, -1.56, 9.66], [-8.72, -6.14, 11.82], [-6.54, -4.59, 11.77], [-6.54, -3.08, 13.98], [-8.72, -1.54, 13.98], [-8.72, -6.17, 16.15], [-6.54, -4.62, 16.15], [-6.54, -3.08, 18.33], [-8.72, -1.54, 18.33], [-8.72, -6.17, 20.51], [-6.54, -4.62, 20.51], [-6.54, -3.08, 22.69], [-8.72, -1.54, 22.69], [-8.71, -6.18, 24.87], [-6.55, -4.7, 24.82], [-6.78, -2.74, 26.56], [-8.85, -1.12, 27.23], [-7.1, -7.73, 29.31], [-6.78, -3.22, 29.14], [-8.73, 0.49, 8.0], [-6.54, 1.73, 7.19], [-6.54, 3.06, 9.52], [-8.72, 4.61, 9.66], [-8.72, 0.02, 11.82], [-6.54, 1.57, 11.77], [-6.54, 3.08, 13.98], [-8.72, 4.62, 13.98], [-8.72, 0.0, 16.15], [-6.54, 1.54, 16.15], [-6.54, 3.08, 18.33], [-8.72, 4.62, 18.33], [-8.72, 0.0, 20.51], [-6.54, 1.54, 20.51], [-6.54, 3.08, 22.69], [-8.72, 4.62, 22.69], [-8.8, 0.08, 24.84], [-6.51, 1.47, 24.77], [-6.33, 3.08, 26.84], [-8.5, 4.55, 26.89], [-8.85, 1.26, 28.95], [-6.01, 1.65, 29.04], [-4.37, -5.68, 8.0], [-2.18, -4.43, 7.19], [-2.18, -3.11, 9.52], [-4.36, -1.56, 9.66], [-4.36, -6.14, 11.82], [-2.18, -4.59, 11.77], [-2.18, -3.08, 13.98], [-4.36, -1.54, 13.98], [-4.36, -6.17, 16.15], [-2.18, -4.62, 16.15], [-2.18, -3.08, 18.33], [-4.36, -1.54, 18.33], [-4.36, -6.17, 20.51], [-2.18, -4.62, 20.51], [-2.18, -3.08, 22.69], [-4.36, -1.54, 22.69], [-4.31, -6.19, 24.91], [-2.2, -4.53, 24.96], [-2.05, -2.99, 27.25], [-4.38, -1.68, 26.73], [-4.49, -7.12, 29.11], [-2.89, -4.97, 29.02], [-4.37, 0.49, 8.0], [-6.54, -10.6, 7.19], [-6.54, -9.27, 9.52], [-8.72, -7.72, 9.66], [-4.36, 0.02, 11.82], [-6.54, -10.76, 11.77], [-6.54, -9.25, 13.98], [-8.72, -7.71, 13.98], [-4.36, 0.0, 16.15], [-6.54, -10.79, 16.15], [-6.54, -9.25, 18.33], [-8.72, -7.71, 18.33], [-4.36, 0.0, 20.51], [-6.54, -10.79, 20.51], [-6.54, -9.25, 22.69], [-8.72, -7.71, 22.69], [-4.31, 0.03, 24.77], [-6.56, -10.77, 24.93], [-6.76, -9.69, 27.42], [-8.65, -7.58, 27.14], [-4.99, -0.93, 29.21], [-2.31, -0.38, 29.02], [-4.37, -11.84, 8.0], [-10.9, -4.43, 7.19], [-10.9, -3.11, 9.52], [-4.36, -7.72, 9.66], [-4.36, -12.31, 11.82], [-10.9, -4.59, 11.77], [-10.9, -3.08, 13.98], [-4.36, -7.71, 13.98], [-4.36, -12.33, 16.15], [-10.9, -4.62, 16.15], [-10.9, -3.08, 18.33], [-4.36, -7.71, 18.33], [-8.72, 6.17, 20.51], [-10.9, -4.62, 20.51], [-10.9, -3.08, 22.69], [-4.36, -7.71, 22.69], [-4.33, -12.24, 24.83], [-10.82, -4.59, 24.87], [-10.78, -3.03, 27.04], [-4.49, -8.17, 26.77], [-8.21, 5.75, 29.24], [-10.46, -4.88, 28.97], [-5.45, 2.92, 40.76], [-7.8, 1.8, 40.75], [-7.72, 4.41, 40.86], [-9.89, -6.89, 39.82], [-7.13, 3.38, 38.52], [-8.29, 5.43, 38.51], [-8.8, -8.95, 38.45], [-9.89, -6.9, 37.33], [-5.54, 2.89, 36.16], [-7.71, 1.81, 36.16], [-7.71, 4.41, 36.16], [-9.9, -6.91, 35.01], [-7.16, 3.39, 33.78], [-8.27, 5.41, 33.74], [-8.83, -8.97, 33.86], [-9.89, -6.9, 32.49], [-5.55, 2.9, 31.51], [-7.73, 1.74, 31.35], [-7.71, 4.34, 31.37], [-9.72, -7.29, 30.13], [-7.63, -3.25, 40.76], [-9.98, -4.37, 40.75], [-9.9, -1.75, 40.86], [-7.71, -0.73, 39.82], [-9.31, -2.79, 38.52], [-10.47, -0.73, 38.51], [-6.62, -2.79, 38.45], [-7.71, -0.73, 37.33], [-7.72, -3.27, 36.16], [-9.89, -4.36, 36.16], [-9.89, -1.76, 36.16], [-7.72, -0.71, 34.99], [-9.33, -2.76, 33.79], [-10.45, -0.73, 33.78], [-6.62, -2.76, 33.84], [-7.73, -0.72, 32.47], [-7.76, -3.29, 31.59], [-9.85, -4.35, 31.54], [-9.86, -1.73, 31.37], [-7.56, -0.79, 30.12], [-9.81, 0.86, 40.76], [-3.44, -6.42, 40.75], [-3.36, -3.81, 40.86], [-1.17, -2.78, 39.82], [-2.78, -4.84, 38.52], [-3.93, -2.79, 38.51], [-8.8, 1.32, 38.45], [-1.17, -2.79, 37.33], [-9.9, 0.84, 36.16], [-3.35, -6.41, 36.16], [-3.35, -3.81, 36.16], [-1.17, -2.79, 34.98], [-2.78, -4.83, 33.77], [-3.91, -2.78, 33.82], [-8.81, 1.34, 33.77], [-1.2, -2.79, 32.4], [-9.93, 0.89, 31.41], [-3.33, -6.49, 31.46], [-3.43, -3.73, 31.49], [-1.29, -2.78, 30.05], [-3.27, -1.19, 40.76], [-5.62, -2.31, 40.75], [-5.54, 0.3, 40.86], [-3.35, 1.33, 39.82], [-4.95, -0.73, 38.52], [-6.11, 1.32, 38.51], [-2.26, -0.73, 38.45], [-3.35, 1.32, 37.33], [-3.36, -1.22, 36.16], [-5.53, -2.3, 36.16], [-5.53, 0.3, 36.16], [-3.34, 1.32, 35.0], [-4.96, -0.73, 33.83], [-6.13, 1.33, 33.83], [-2.25, -0.73, 33.79], [-3.3, 1.34, 32.49], [-3.36, -1.15, 31.44], [-5.55, -2.27, 31.46], [-5.5, 0.28, 31.61], [-3.35, 1.87, 30.11], [-11.99, -5.3, 40.76], [-1.26, -0.26, 40.75], [-5.54, -9.97, 40.86], [-3.35, -8.95, 39.82], [-4.95, -11.01, 38.52], [-6.11, -8.95, 38.51], [-10.98, -4.84, 38.45], [-3.35, -8.95, 37.33], [-12.07, -5.33, 36.16], [-1.17, -0.25, 36.16], [-5.53, -9.98, 36.16], [-3.35, -8.95, 35.01], [-4.94, -11.0, 33.82], [-6.1, -8.98, 33.82], [-10.97, -4.85, 33.84], [-3.32, -8.95, 32.53], [-12.0, -5.3, 31.47], [-1.09, -0.23, 31.45], [-5.47, -9.99, 31.49], [-3.25, -9.15, 30.31], [-5.45, -7.36, 40.76], [-7.8, -8.48, 40.75], [-7.72, -5.86, 40.86], [-5.53, -4.84, 39.82], [-7.13, -6.9, 38.52], [-8.29, -4.84, 38.51], [-4.44, -6.9, 38.45], [-5.53, -4.84, 37.33], [-5.54, -7.38, 36.16], [-7.71, -8.47, 36.16], [-7.71, -5.87, 36.16], [-5.54, -4.86, 35.01], [-7.15, -6.91, 33.82], [-8.27, -4.86, 33.83], [-4.45, -6.9, 33.8], [-5.55, -4.82, 32.56], [-5.53, -7.4, 31.42], [-7.74, -8.51, 31.63], [-7.74, -5.9, 31.48], [-5.48, -5.08, 30.37]], "largest_force_eV_per_A": 0.06}, "notes_on_the_results": {"warnings": ["The joined cell has rearranged, moving an atom of Al in AlSb by 2.3 Å, and another search could end elsewhere.", "The crystals have begun to react or mix, and the values include that. These atoms have lost at least half of their shortest bonds to their own crystal, and are bonded to the other: 1 Al of AlSb (from Sb to V)."]}, "run_times": ["structure search with the learned potential PET-MAD and D3 (230 atoms): 522 s on 16 vCPUs (Intel Xeon).", "r²SCAN+rVV10 potentials and edges of a bulk crystal in our DFT code (2 atoms): 8 s on 16 vCPUs (AMD EPYC).", "HSE06 band edges of a bulk crystal in our DFT code (2 atoms): 15 s on 16 vCPUs (AMD EPYC).", "r²SCAN+rVV10 relaxation of a slab in our DFT code, 5 runs (110 to 230 atoms): 62 to 1,867 s each on 16 vCPUs (AMD EPYC, Intel Xeon).", "r²SCAN+rVV10 single point of a slab in our DFT code, 2 runs (230 atoms): 664 to 953 s each on 60 vCPUs (Intel Xeon).", "r²SCAN+rVV10 single point of a slab in our DFT code, 3 runs (110 to 120 atoms): 82 to 287 s each on 16 vCPUs (AMD EPYC)."]}